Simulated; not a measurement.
{"subject": "a clean grain boundary", "material": "MoP (WC type)", "boundary": "Σ7 (41-50) twin boundary", "method": "Plane-wave PAW DFT in our DFT code, at 0 K, without vibrations or spin–orbit coupling. The cell is a periodic bicrystal of 80 atoms, with two equivalent boundaries about 12 Å apart. r²SCAN relaxed its atoms (to 0.01 eV/Å, from a shaken start in place of the program's test for saddles) and its third vector, with the other two held at r²SCAN's bulk lattice. The boundary's energy is the bicrystal's excess over the perfect crystal, on the same k-points in the plane. The work of separation is the energy to part one boundary into two faces in 2 times its repeat, so it has no plastic work and no larger reconstruction. The faces are as the cut leaves them, and may keep part of the boundary. They may also be rough, or rebuild within that repeat as they relax. r²SCAN relaxed the faces on a coarser mesh, and their energy is on one as fine as the bicrystal's. The values in PBEsol and RPBE are single points on r²SCAN's structures, scaled evenly to each method's own bulk volume. The bicrystal's mesh has 80 k-points, a Gaussian smearing of 0.15 eV is extrapolated to none, and the smooth cutoff's middle is 450 eV in r²SCAN, 450 eV in PBEsol and 450 eV in RPBE. The search for lower electronic states was on for these energies.", "search": "Potentials only proposed the structures. 4,417 trials, many with annealing, varied the grains' slide and the boundary's number of atoms, in repeats of up to 2 coincidence cells, at the crystal's own composition. Most ran on the learned potential NEP89, and the learned potential PET-MAD ranked the best. The first two searches, which were independent, ended on the same energy. r²SCAN relaxed 3 candidates, and this is the lowest that ended soundly, or the simplest within 0.003 J/m² plus 0.7% of it. The cut is the weakest that the potential found in 737 trials, in the boundary's own repeat and a larger one. It tried flat and wavy cuts, and others from annealing which side each atom goes to, on a fitted count of broken bonds.", "lab_check": "Our energies of conducting compounds' boundaries have no lab check, as we found no usable measurement.", "our_tests": "These are of samples from all our crystals. Of 62 boundaries searched again, about three times as long and from other seeds, 4 fell by 3 to 5% in energy and no other by over 1%. In 30, grains 1.7 times as thick changed the energy by 1.3% on average (at most 6.5%), and the excess volume by 0.03 Å (10% of its mean). Relaxing 13 again, with no symmetry and the program's own tolerances and test for saddles, left 12 within 0.5%, while one grain of the other transformed. On six, VASP's r²SCAN was within 3% of our DFT code's in the work of separation, and in the energy within 4%, or 0.003 J/m² for a twin of 0.02.", "doubts": ["Its work of separation is an upper bound, as a larger repeat or a further search may find a weaker cut."], "geometry": {"relation": "The upper grain is the lower one turned by 180° about the boundary's normal.", "disorientation_deg": 21.8, "lower_grain's_directions": {"x": "[0001]", "y": "[2-310]"}, "r²SCAN_lattice_constants_A": [3.235, 3.235, 3.181], "in_series": ["twins by 180° on planes through [0001], at 38.2° (twice the plane's angle to (11-20))", "twins by 180° about the boundary's normal"]}, "boundary_energy_J_m2": {"r²SCAN": 1.195, "PBEsol": 1.16, "RPBE": 1.047}, "work_of_separation_J_m2": {"r²SCAN": 3.74, "PBEsol": 4.2, "RPBE": 3.15}, "agreement": "The methods agree on the sign of the boundary's energy, and span 12% of r²SCAN's value. The methods agree on the sign of the work of separation, and span 28% of r²SCAN's value.", "r²SCAN_plain_faces": {"about": "r²SCAN relaxed the perfect crystal's slab, 14 Å thick or more and in its smallest repeat, at the flat cut on this plane that the potential found weakest. Where the grains' planes differ, it's the mean of their two slabs. The work to those faces is the work of that cleaving less the boundary's energy.", "work_of_cleaving_the_perfect_crystal_J_m2": 5.08, "work_of_separation_to_those_faces_J_m2": 3.88}, "r²SCAN_form": {"about": "A bond joins unlike atoms within 3.07 Å, so any between like atoms go uncounted. An atom is disturbed if its nearest shells, of twelve or more atoms, lie, as a root mean square, over a tenth of the shortest bond from their places in either grain. A hole's radius is the distance from its middle to the nearest nucleus. Counts are for one boundary.", "excess_volume_A3_per_A2": 0.14, "repeat_in_coincidence_cells": 1, "repeat's_area_A2": 47.2, "the_boundary's_plane_is": "no mirror or glide plane", "disturbed_atoms_per_nm2": 50.9, "net_bonds_missing_per_nm2": 8.5, "bonds_cut_in_separation_per_nm2": 20.1, "shortest_distances_A": {"bicrystal": {"Mo–Mo": 2.93, "Mo–P": 2.34, "P–P": 2.81}, "bulk": {"Mo–Mo": 3.18, "Mo–P": 2.45, "P–P": 3.18}}, "roomiest_hole's_radius_A": {"bicrystal": 2.16, "bulk": 2.03}}, "r²SCAN_sites": {"about": "The 12 most disturbed of the boundary's unlike sites, and then the bulk's.", "columns": ["element", "height_over_the_boundary_A", "in_each_repeat", "bonds", "shortest_bond_A", "mean_bond_A", "voronoi_volume_A3", "bader_charge_e"], "rows": [["P", 1.33, 1, 5, 2.4, 2.46, 15.3, -0.71], ["P", 0.73, 1, 6, 2.45, 2.49, 15.0, -0.88], ["Mo", -0.36, 1, 5, 2.4, 2.46, 15.3, 0.76], ["P", -0.17, 1, 5, 2.47, 2.5, 15.4, -0.7], ["Mo", -0.74, 1, 6, 2.34, 2.46, 14.3, 0.81], ["Mo", 0.14, 1, 6, 2.37, 2.45, 14.6, 0.84], ["Mo", 0.82, 1, 5, 2.43, 2.46, 15.8, 0.76], ["P", -2.6, 1, 6, 2.5, 2.54, 16.2, -0.84], ["P", -2.47, 1, 5, 2.34, 2.42, 14.2, -0.67], ["P", 2.39, 1, 5, 2.37, 2.42, 14.6, -0.69], ["Mo", 3.36, 1, 5, 2.4, 2.42, 15.1, 0.7], ["Mo", -1.66, 1, 5, 2.42, 2.43, 14.9, 0.69], ["Mo", "bulk", null, 6, 2.45, 2.45, 14.4, 0.81], ["P", "bulk", null, 6, 2.45, 2.45, 14.4, -0.81]]}, "r²SCAN_other_forms": [{"repeat_in_coincidence_cells": 1, "boundary_energy_J_m2": 1.295, "excess_volume_A3_per_A2": 0.11}, {"repeat_in_coincidence_cells": 1, "boundary_energy_J_m2": 1.322, "excess_volume_A3_per_A2": 0.1}], "r²SCAN_structure": {"about": "The relaxed bicrystal, in Cartesian Å. One boundary lies at z = 12.37, and the other at about 0.", "cell": [[3.181, 0.0, 0.0], [0.0, 14.826, 0.0], [0.0, 0.0, 24.739]], "atoms": ["Mo 2.39 7.59 0.14", "P 2.39 1.78 0.38", "P 2.39 13.46 0.73", "Mo 2.39 10.90 0.82", "P 0.80 9.12 1.33", "Mo 0.80 5.16 1.72", "Mo 0.80 1.98 2.21", "P 2.39 6.89 2.39", "Mo 0.80 13.57 2.65", "P 2.39 3.72 2.87", "P 2.39 0.48 3.36", "Mo 0.80 10.39 3.36", "P 2.39 12.14 3.92", "Mo 0.80 7.26 4.20", "P 2.39 9.07 4.63", "Mo 0.80 4.07 4.69", "Mo 0.80 0.85 5.22", "P 2.39 5.80 5.33", "Mo 0.80 12.55 5.80", "P 2.39 2.61 5.86", "P 2.39 14.29 6.47", "Mo 0.80 9.41 6.47", "P 2.39 11.19 7.04", "Mo 0.80 6.17 7.13", "P 2.39 7.95 7.66", "Mo 0.80 2.98 7.68", "Mo 0.80 14.65 8.31", "P 2.39 4.73 8.34", "Mo 0.80 11.58 8.90", "P 2.39 1.56 8.92", "Mo 0.80 8.23 9.49", "P 2.39 13.39 9.77", "P 2.39 10.04 9.90", "Mo 0.80 5.08 10.18", "Mo 0.80 1.95 10.71", "P 2.39 6.85 10.75", "P 2.39 3.65 11.38", "Mo 2.39 11.61 11.63", "Mo 2.39 14.68 12.01", "P 0.80 9.76 12.20", "Mo 0.80 7.23 12.51", "P 0.80 13.04 12.75", "P 0.80 1.36 13.10", "Mo 0.80 3.92 13.19", "P 2.39 5.71 13.70", "Mo 2.39 9.67 14.09", "Mo 2.39 12.84 14.58", "P 0.80 7.94 14.76", "Mo 2.39 1.26 15.02", "P 0.80 11.11 15.24", "P 0.80 14.35 15.73", "Mo 2.39 4.43 15.73", "P 0.80 2.69 16.29", "Mo 2.39 7.56 16.57", "P 0.80 5.76 17.00", "Mo 2.39 10.76 17.05", "Mo 2.39 13.97 17.59", "P 0.80 9.02 17.70", "Mo 2.39 2.27 18.17", "P 0.80 12.21 18.23", "P 0.80 0.54 18.83", "Mo 2.39 5.42 18.84", "P 0.80 3.63 19.41", "Mo 2.39 8.66 19.50", "P 0.80 6.87 20.03", "Mo 2.39 11.85 20.05", "Mo 2.39 0.18 20.68", "P 0.80 10.10 20.71", "Mo 2.39 3.24 21.27", "P 0.80 13.26 21.29", "Mo 2.39 6.60 21.86", "P 0.80 1.44 22.14", "P 0.80 4.79 22.27", "Mo 2.39 9.74 22.55", "Mo 2.39 12.88 23.08", "P 0.80 7.98 23.12", "P 0.80 11.17 23.74", "Mo 0.80 3.21 24.00", "Mo 0.80 0.15 24.38", "P 2.39 5.07 24.57"]}, "notes_on_the_results": {"doubts": ["In r²SCAN and RPBE the cleaved cell is spin-polarised."]}, "run_times": ["search for the boundary's low forms, on the learned potential NEP89 (in LAMMPS) and the learned potential PET-MAD, 4 runs: 807 to 1,094 s each on 16 vCPUs (AMD EPYC, Intel Xeon).", "r²SCAN relaxation of the bulk, in our DFT code (2 atoms): 25 s on 16 vCPUs (AMD EPYC).", "r²SCAN relaxation of one form of the boundary, with single points of it and of the perfect crystal, in our DFT code, 3 runs (76 to 80 atoms): 479 to 640 s each on 16 vCPUs (Intel Xeon).", "r²SCAN single points of the bicrystal and the perfect crystal, in our DFT code, 3 runs (76 to 80 atoms): 37 to 49 s each on one H100.", "search for the weakest cut, on the learned potential PET-MAD, 2 runs (80 to 160 atoms): 79 to 177 s each on 16 vCPUs (AMD EPYC).", "r²SCAN relaxation and single point of the cleaved cell, in our DFT code, 3 runs (46 to 160 atoms): 27 to 446 s each on one H100.", "search for the weakest cut, by annealing on broken bonds and then on the learned potential PET-MAD, 2 runs (80 to 160 atoms): 175 to 351 s each on 16 vCPUs (AMD EPYC, Intel Xeon).", "PBEsol relaxation of the bulk, in our DFT code (2 atoms): 21 s on 16 vCPUs (AMD EPYC).", "PBEsol single points of the bicrystal and the perfect crystal, in our DFT code (80 atoms): 37 s on one H100.", "PBEsol single point of the cleaved cell, in our DFT code (160 atoms): 44 s on one H100.", "RPBE relaxation of the bulk, in our DFT code (2 atoms): 25 s on 16 vCPUs (AMD EPYC).", "RPBE single points of the bicrystal and the perfect crystal, in our DFT code (80 atoms): 32 s on one H100.", "RPBE single point of the cleaved cell, in our DFT code (160 atoms): 64 s on one H100.", "search for the perfect crystal's weakest flat cut, on the learned potential PET-MAD (46 atoms): 36 s on 8 vCPUs (AMD EPYC)."]}